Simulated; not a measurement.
{"formula": "Ba2La2Sb2O", "space_group": "I4/mmm", "property": "orbital make-up of the electronic states", "method": {"name": "r²SCAN+rVV10, with Löwdin's projections of the states", "program": "our DFT code", "known_error": "In our tests on 61 crystals, our DFT code and VASP agreed within 0.05 eV on a centre and 1 point on a share nine times in ten, but another choice of orbitals often changes a share by 10 to 60% of itself, and typically moves a centre by 0.1 eV, or by 0.3 for an early metal's d and 0.7 for a metal's p."}, "notes": ["Our DFT code projects the states on free atoms' orbitals, made orthogonal by Löwdin's method, and our own script averages over energy, so counts and shares are approximate.", "The values leave out spin–orbit coupling."], "caution": "The crystal's structure or ground state is in some doubt; see the notes after the results.", "values": {"filled_shells": null, "shares_at_the_fermi_level_percent": null}, "structure": {"cell": {"a": 4.927, "c": 18.624}, "sites": [["Ba", "4e", 0, 0, 0.1758], ["La", "4c", 0, 0.5, 0], ["Sb", "4e", 0, 0, 0.3712], ["O", "2a", 0, 0, 0]], "relaxed_in": "r²SCAN+rVV10", "starting_structure": "a guess, made by putting other elements into another crystal's structure, and relaxing or resizing it with learned potentials"}, "ground_state": {"method": "r²SCAN+rVV10", "program": "our DFT code", "energy_above_hull_meV_per_atom": 18, "magnetic_order": "ferromagnetic", "kind_of_order_is_decided_in_this_method": false}, "notes_on_the_results": {"notes": ["A run for this analysis departs from the ground state's: a moment differs by 0.17 μB. So one of the two isn't converged, or they are in different states. For that reason its figures, which follow, don't count as the crystal's values. Filled states per atom, of the shells that this analysis covers, with their centre, and in brackets their mean energies around the 10% and the 90% mark: Ba 5p, 6.0 electrons at −14.63 eV (−14.80 to −14.51); La 5d, 2.0 electrons at −2.67 eV (−6.92 to −0.19); La 4f, 0.2 electrons at −2.90 eV (−5.51 to −0.18); Sb 5s, 1.6 electrons at −9.30 eV (−9.55 to −9.04); Sb 5p, 4.3 electrons at −2.54 eV (−3.28 to −1.92); O 2p, 4.8 electrons at −5.20 eV (−5.99 to −4.29). Energies are from the Fermi level, and states are counted down to −12 eV, or −17 for Ba 5p and Sb 5s. A shell may have gaps between its marks, and a little weight in a distant band can pull either one far out. The d shell of La is wide enough to take in part of its neighbours' states, so its count can be too high. The f shell of La is empty in the free atom, so what is counted in it is mixed in from other states, and depends much on the projection.", "A run for this analysis departs from the ground state's: a moment differs by 0.17 μB. So one of the two isn't converged, or they are in different states. For that reason its figures, which follow, don't count as the crystal's values. States at the Fermi level, per eV and per atom of each element: Ba 5d 0.967, La 5d 1.037, La 4f 0.125, Sb 5s 0.005, Sb 5p 0.092 and O 2p 0.026. So the states there are 41% Ba 5d, 44% La 5d, 5% La 4f, 4% Sb 5p, 1% O 2p and 6% in other orbitals. The d shells of Ba and La are wide enough to take in part of their neighbours' states, so their shares can be too high. The f shell of La is empty in the free atom, so its share depends much on the projection. All the states, of both spins, per eV and atom: 0.679 at the Fermi level. Below it they average 0.551 over 0.3 eV and 0.194 over 1.5 eV, and above it 0.980 and 0.985. Within 1.5 eV of the Fermi level, and averaged over about 0.1 eV, that density is highest (2.17) at the upper end of that range. It is lowest (0.003) at −1.25 eV.", "The remaining notes are on the crystal's structure and ground state.", "DFT often gives a metal weak moments that the real one lacks, so this one's may not be real."]}, "run_times": {"this_property": ["Our DFT code, r²SCAN+rVV10 single point with density of states, 4 runs (7 atoms, 14×14×14 k-mesh for the density of states, spin-polarised): from 76 s (8×8×8 k-mesh) to 3.0 min (11×11×11 k-mesh) on 16 vCPUs (AMD EPYC), summing to 6.9 min.", "Of these, the runs added for the analysis of the shells (methods run: r²SCAN+rVV10) used 42 vCPU-minutes.", "Of these, the runs added for the analysis of the Fermi level (methods run: r²SCAN+rVV10) used 68 vCPU-minutes.", "A calculation may also rest on runs that weren't added for it."]}}